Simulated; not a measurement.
{"material": "R-3 ZnTiO₃(0001) on F-43m BN(111)B", "family": "junctions of semiconductors and insulators", "design": {"substrate": "BN F-43m", "film": "ZnTiO3", "fit": 1}, "method": "One abrupt interface between two stoichiometric slabs in vacuum, at 0 K, with the film strained to the substrate. Indices are on the axes of each space group's standard setting. Each crystal was relaxed beforehand in r²SCAN+rVV10 in VASP. The learned potential PET-MAD ranked its faces and endings, and with D3 chose the arrangement, and but for magnetic metals and some other magnets set the film's thinning and inner displacements and each slab's far face, which DFT holds as they are. r²SCAN+rVV10 in our DFT code (PAW, 480 eV, dipole correction) relaxed up to 6 Å on each side of the interface, and the same atoms of each slab alone, for up to three pairs of endings. The values are those of the pair with the highest work of separation less the cost of its two cuts, which is the potential's less what the bare slabs gain in DFT. Band edges are those of the unstrained bulk crystals in HSE06, plus any spin–orbit shift from r²SCAN in VASP, lined up by the atoms' potentials in each slab's middle, and followed to the interface along any field there.", "check_against_measurements": {"summary": "The valence offsets were compared with published measurements on 103 pairs, whatever face was measured, and the conduction offsets on 40, many of them derived from measured gaps. They were 0.91 and 0.93 eV off (root mean square). Half of the valence offsets were within 0.38 eV, but 19 missed by over 1 eV, and the worst by 3.9 eV. Sorted afterwards, those with a face that is said to be made neutral by a partly filled plane, or with a warning of a field, did no better than predicting no change, and those with a gap of over 6 eV were about 1.2 eV off. The work and the dipole are unchecked. About a fifth of the library was added after this comparison: most of its magnets, ordered alloys and semimetals, every crystal of over 24 atoms, and those with Pr, Nd or a noble gas.", "properties": {"valence offset": {"bar": "missed, with a mean error in a change of 0.92 eV, against a bar of 0.35 and 1.76 for predicting no change", "least_change_taken_as_resolved": "0.95 eV"}, "conduction offset": {"bar": "missed, with a mean error in a change of 0.70 eV, against a bar of 0.35 and 1.42 for predicting no change", "least_change_taken_as_resolved": "0.95 eV"}}}, "known_limit": "Our DFT code often warns that a k-mesh, which is shifted off Γ, lacks the crystal's symmetry. For 107 bulk crystals with that warning, the HSE06 gaps were within 0.1 eV of VASP's. Its effect on the slabs is untested.", "warnings": ["Nothing tests how far the two crystals would react in time, or whether this interface could be grown. Other faces, endings or oxygen contents can give very different values."], "caution": "Some of these results are doubtful; see the notes after them.", "substrate": {"formula": "BN", "space_group": "F-43m", "lattice_lengths_A": [3.611, 3.611, 3.611], "face": "(111)B", "cells_in_the_ending": 4, "outer_planes_before_relaxing": "B, N₄ at 1.6 Å, B₄ at 2.1 Å", "on_the_relaxed_bare_face": "each element's outermost atom lies at a depth of 0.0 Å for B and 0.5 Å for N", "hse06_gap_eV": 5.79, "r2scan_rvv10_gap_without_spin_orbit_coupling_eV": 4.96, "spin_orbit_coupling_included": false, "bare_ionisation_energy_eV": 6.73, "bare_electron_affinity_eV": 0.94}, "film": {"formula": "ZnTiO3", "space_group": "R-3", "lattice_lengths_A": [5.069, 5.069, 13.822], "face": "(0001)", "cells_in_the_ending": 1, "outer_planes_before_relaxing": "Zn, O₃ at 0.8 Å, Ti at 1.6 Å, Ti at 2.2 Å", "on_the_relaxed_bare_face": "each element's outermost atom lies at a depth of 0.0 Å for Zn, 0.2 Å for O and 1.0 Å for Ti", "note": "The lattice lengths are the unstrained crystal's, and the bare levels the strained film's.", "hse06_gap_eV": 4.76, "r2scan_rvv10_gap_without_spin_orbit_coupling_eV": 3.45, "spin_orbit_coupling_included": true, "bare_ionisation_energy_eV": 7.5, "bare_electron_affinity_eV": 2.74}, "fit": "1 cell of ZnTiO₃(0001) on 4 of BN(111)B, with [2-1-10] along [10-1], in 22.6 Å² and 112 atoms; the film is strained by +0.7% and +0.7% in the plane and −0.4% along its normal", "values": {"valence_offset_eV": -2.54, "conduction_offset_eV": -3.58, "work_of_separation_J_per_m2": 2.26, "shortest_distance_across_A": 1.36, "interface_dipole_eV": -1.78, "alignment": "staggered (type II), with the lower conduction edge in ZnTiO₃ and the higher valence edge in BN"}, "standard_errors": {"valence_offset_eV": 0.09, "conduction_offset_eV": 0.09, "interface_dipole_eV": 0.09}, "definitions": {"valence_offset_eV": "The film's valence edge less the substrate's.", "conduction_offset_eV": "The film's conduction edge less the substrate's.", "work_of_separation_J_per_m2": "The energy to part the interface into two relaxed slabs, with the film still strained.", "shortest_distance_across_A": "The shortest distance between an atom of the substrate and one of the film.", "interface_dipole_eV": "How far joining raises the film's levels against the substrate's, from where a common vacuum level puts them.", "standard_errors": "Rough allowances for tied endings, a field in a slab, charge in r²SCAN's bands or a semimetal's gap on the k-mesh. They aren't statistical, and leave out the method's own error."}, "search": ["the learned potential PET-MAD, with D3's dispersion, relaxed 32 placings of 2 pairs of endings, and has a work of separation of 2.39 J/m² for this one", "BN(111)B is made neutral by a partly filled outer plane, and ends, before relaxing and in 4 cells of its face, in B, N₄ at 1.6 Å, B₄ at 2.1 Å", "ZnTiO₃ ends, before relaxing and in one cell of its face, in Zn, O₃ at 0.8 Å, Ti at 1.6 Å, Ti at 2.2 Å"], "other_endings": [], "bonding": "shortest distance across 1.36 Å (O–B, the film's atom first); contacts within 1.17 times their covalent radii and 0.7 Å of both atoms' shortest: O–B 4.4 per nm² at 1.36 Å, Zn–N 8.9 per nm² at 2.11–2.14 Å", "structure": {"cell_A": [[5.106, 0.0, 0.0], [-2.553, 4.422, 0.0], [0.0, 0.0, 50.4]], "symbols": "B B B N N N N B B B B N N N N B B B B N N N N B B B B N N N N B B B B N N N N B B B B N N N N B B B B N N N N B B B B N N N N B B B B N N N N B Zn O O O Ti Ti O O O Zn Zn O O O Ti Ti O O O Zn Zn O O O Ti Ti O O O Zn Zn O O O Ti Ti O O O Zn", "substrate_atoms": 72, "positions_from_the_learned_potential_A": [[-1.22, 2.18, 7.36], [0.0, 0.06, 7.36], [1.22, 2.18, 7.36], [1.23, 0.76, 7.54], [-0.0, 2.9, 7.54], [3.88, 0.76, 7.55], [2.55, 2.95, 7.5], [0.0, 2.96, 9.11], [1.29, 0.73, 9.11], [2.55, 2.95, 9.2], [3.82, 0.73, 9.11], [2.55, 1.47, 9.65], [1.28, 3.69, 9.65], [-0.0, 1.47, 9.67], [-1.28, 3.69, 9.65], [1.28, 3.68, 11.22], [2.55, 1.47, 11.22], [-1.28, 3.68, 11.22], [0.0, 1.47, 11.22], [-1.28, 2.21, 11.74], [0.0, 0.0, 11.74], [1.28, 2.21, 11.74], [2.55, -0.0, 11.74], [0.0, 0.0, 13.3], [-1.28, 2.21, 13.3], [2.55, -0.0, 13.3], [1.28, 2.21, 13.3], [-0.0, 2.95, 13.82], [1.28, 0.74, 13.82], [2.55, 2.95, 13.82], [3.83, 0.74, 13.82], [1.28, 0.74, 15.39], [0.0, 2.95, 15.39], [3.83, 0.74, 15.39], [2.55, 2.95, 15.39], [1.28, 3.68, 15.91], [2.55, 1.47, 15.91], [-1.28, 3.68, 15.91], [0.0, 1.47, 15.91], [2.55, 1.47, 17.47], [1.28, 3.68, 17.47], [-0.0, 1.47, 17.47], [-1.28, 3.68, 17.47], [0.0, 0.0, 17.99], [-1.28, 2.21, 17.99], [2.55, -0.0, 17.99], [1.28, 2.21, 17.99], [-1.28, 2.21, 19.56], [-2.55, 4.42, 19.56], [1.28, 2.21, 19.56], [-0.0, 4.42, 19.56], [1.28, 0.74, 20.08], [0.0, 2.95, 20.08], [3.83, 0.74, 20.08], [2.55, 2.95, 20.08], [0.0, 2.94, 21.66], [1.27, 0.74, 21.63], [2.55, 2.96, 21.63], [3.84, 0.72, 21.65], [2.56, 1.48, 22.11], [1.26, 3.67, 22.21], [0.0, 1.46, 22.17], [-1.28, 3.7, 22.13], [1.28, 3.68, 23.9], [2.63, 1.52, 23.61], [-1.3, 3.68, 23.69], [-0.03, 1.44, 23.81], [-1.28, 2.24, 24.19], [2.55, 4.39, 24.26], [1.32, 2.11, 24.3], [2.51, 0.08, 24.26], [1.84, 1.01, 25.27], [-1.75, 3.46, 43.04], [-0.09, 0.67, 42.82], [2.39, 1.87, 42.83], [0.11, 3.42, 42.82], [3.36, 0.51, 42.01], [0.8, 1.98, 41.52], [-0.88, 1.84, 40.66], [1.77, 0.6, 40.66], [1.52, 3.51, 40.66], [-1.75, 3.46, 39.82], [3.36, 0.51, 39.08], [2.49, 2.16, 38.25], [-0.19, 3.36, 38.25], [0.1, 0.45, 38.25], [0.8, 1.99, 37.44], [-1.75, 3.46, 36.88], [1.67, 3.3, 36.07], [-0.77, 2.09, 36.07], [1.5, 0.58, 36.07], [3.35, 0.51, 35.25], [0.8, 1.99, 34.48], [-0.07, 3.63, 33.67], [-0.19, 0.42, 33.67], [2.66, 1.92, 33.67], [-1.75, 3.46, 32.85], [3.35, 0.51, 32.3], [1.67, 0.35, 31.48], [1.79, 3.56, 31.48], [-1.05, 2.06, 31.48], [0.81, 1.98, 30.78], [-1.78, 3.49, 29.93], [-0.08, 0.73, 29.1], [2.31, 1.93, 29.07], [0.03, 3.53, 29.07], [3.43, 0.65, 28.2], [0.72, 2.22, 27.86], [-0.93, 2.01, 27.05], [1.69, 0.85, 26.61], [1.48, 3.63, 26.99], [3.15, 3.31, 26.0]], "relaxed_positions_A": [[-1.22, 2.18, 7.36], [0.0, 0.06, 7.36], [1.22, 2.18, 7.36], [1.23, 0.76, 7.54], [0.0, 2.9, 7.54], [3.88, 0.76, 7.55], [2.55, 2.95, 7.5], [0.0, 2.96, 9.11], [1.29, 0.73, 9.11], [2.55, 2.95, 9.2], [3.82, 0.73, 9.11], [2.55, 1.47, 9.65], [1.28, 3.69, 9.65], [-0.0, 1.47, 9.67], [-1.28, 3.69, 9.65], [1.28, 3.68, 11.22], [2.55, 1.47, 11.22], [-1.28, 3.68, 11.22], [0.0, 1.47, 11.22], [-1.28, 2.21, 11.74], [0.0, 0.0, 11.74], [1.28, 2.21, 11.74], [2.55, 0.0, 11.74], [0.0, 0.0, 13.3], [-1.28, 2.21, 13.3], [2.55, 0.0, 13.3], [1.28, 2.21, 13.3], [0.0, 2.95, 13.82], [1.28, 0.74, 13.82], [2.55, 2.95, 13.82], [3.83, 0.74, 13.82], [1.28, 0.74, 15.39], [0.0, 2.95, 15.39], [3.83, 0.74, 15.39], [2.55, 2.95, 15.39], [1.28, 3.68, 15.91], [2.55, 1.47, 15.91], [-1.28, 3.68, 15.91], [0.0, 1.47, 15.91], [2.55, 1.47, 17.47], [1.28, 3.68, 17.47], [0.0, 1.47, 17.47], [-1.28, 3.68, 17.47], [0.0, 0.0, 17.99], [-1.28, 2.21, 17.99], [2.55, 0.0, 17.99], [1.28, 2.21, 17.99], [-1.28, 2.21, 19.56], [-2.55, 4.42, 19.56], [1.28, 2.21, 19.56], [0.0, 4.42, 19.56], [1.28, 0.74, 20.08], [0.0, 2.95, 20.08], [3.83, 0.74, 20.08], [2.55, 2.95, 20.08], [0.0, 2.94, 21.66], [1.27, 0.74, 21.63], [2.55, 2.96, 21.64], [3.84, 0.73, 21.65], [2.56, 1.48, 22.12], [1.26, 3.67, 22.22], [0.0, 1.47, 22.18], [-1.28, 3.7, 22.14], [1.28, 3.69, 23.89], [2.62, 1.52, 23.61], [-1.3, 3.69, 23.67], [-0.03, 1.45, 23.8], [-1.28, 2.25, 24.2], [2.56, 4.4, 24.27], [1.32, 2.11, 24.32], [2.51, 0.07, 24.27], [1.82, 0.99, 25.28], [-1.73, 3.45, 43.06], [-0.07, 0.66, 42.84], [2.4, 1.86, 42.84], [0.13, 3.4, 42.84], [3.37, 0.5, 42.03], [0.82, 1.97, 41.54], [-0.86, 1.83, 40.68], [1.79, 0.59, 40.68], [1.54, 3.5, 40.68], [-1.73, 3.45, 39.83], [3.37, 0.5, 39.09], [2.51, 2.15, 38.27], [-0.17, 3.35, 38.27], [0.12, 0.44, 38.27], [0.82, 1.98, 37.46], [-1.73, 3.45, 36.9], [1.69, 3.28, 36.09], [-0.75, 2.08, 36.08], [1.52, 0.57, 36.09], [3.37, 0.5, 35.27], [0.82, 1.98, 34.5], [-0.05, 3.62, 33.68], [-0.17, 0.41, 33.69], [2.68, 1.91, 33.68], [-1.73, 3.45, 32.87], [3.37, 0.5, 32.31], [1.69, 0.34, 31.5], [1.81, 3.55, 31.5], [-1.03, 2.05, 31.5], [0.83, 1.97, 30.74], [-1.78, 3.48, 29.9], [-0.08, 0.72, 29.11], [2.3, 1.92, 29.1], [0.05, 3.52, 29.09], [3.43, 0.63, 28.19], [0.72, 2.21, 27.86], [-0.93, 2.02, 27.08], [1.72, 0.86, 26.63], [1.49, 3.63, 27.01], [3.13, 3.26, 25.95]], "largest_force_eV_per_A": 0.04}, "notes_on_the_results": {"warnings": ["The slab of BN carries a field, by which its levels are put 0.62 eV higher at the interface than in its middle. The values are less sure for that.", "Alone, the slab of BN has states deep in its gap, as a face that isn't fully reconstructed does. Its bare levels, the dipole and the work may therefore be far from a real surface's, and so may the line-up where the crystals hardly bond.", "The joined cell has rearranged, moving an atom of B in BN by 1.4 Å, and another search could end elsewhere.", "Alone, the slab of BN has rearranged, moving an atom of B by 1.8 Å. Its bare levels are that slab's, and the work is measured against it."]}, "run_times": ["structure search with the learned potential PET-MAD and D3 (112 atoms): 409 s on 16 vCPUs (AMD EPYC).", "r²SCAN+rVV10 potentials and edges of a bulk crystal in our DFT code, 2 runs (2 to 10 atoms): 5 to 10 s each on 16 vCPUs (AMD EPYC).", "HSE06 band edges of a bulk crystal in our DFT code, 2 runs (2 to 10 atoms): 6 to 10 s each on 16 vCPUs (AMD EPYC).", "r²SCAN+rVV10 relaxation of a slab in our DFT code, 3 runs (40 to 112 atoms): 28 to 149 s each on 16 vCPUs (AMD EPYC, Intel Xeon).", "r²SCAN+rVV10 single point of a slab in our DFT code, 3 runs (40 to 112 atoms): 18 to 132 s each on 16 vCPUs (AMD EPYC, Intel Xeon)."]}